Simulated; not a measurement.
{"property": "segregation of a dopant, solute or vacancy to a planar fault", "host": "RuAl", "host_structure": "B2", "fault": "antiphase boundary on (1 1 0), with a shift of 1/2[1 -1 1]", "guest": "Pt on a site of Ru", "series": ["Guests on sites of Ru at the antiphase boundary on (1 1 0), with a shift of 1/2[1 -1 1] in B2 RuAl"], "definition": "A segregation energy is that of the cell with the guest at a site, less that with it at the reference, 11.6 Å from the fault's middle. A negative one means that the fault binds the guest. As the clean fault relaxed, its two sides moved 0.6 Å sideways from the ideal structure's.", "method": "r²SCAN, with plane waves and PAW, in a fixed periodic cell of 132 sites, in which the faults lie 23 Å apart and the guest 8.4 Å from its images. The learned potential PET-MAD, which knows no charge, relaxed 15 starts, with the guest or its neighbours pushed off each site. r²SCAN relaxed every atom, from each ideal site, keeping each start's symmetry. The plane waves faded out smoothly about a cutoff of 570 eV, with Gaussian smearing of 0.2 eV, and energies are taken to zero width. It was relaxed on 3×3×1 k-points, and its energy is on 9×8×2. The DFT code's search for lower electronic states ran on each final structure, on the coarser mesh, and included magnetic ones. PBEsol and RPBE repeated the main sites as single points on r²SCAN's structures, at 360 and 360 eV. The structures were scaled by 0.998 for PBEsol and 1.013 for RPBE, which brings the pure host to that functional's own volume. There is no spin–orbit coupling, and no vibration or temperature. Neighbours are listed out to 3.15 Å, or to 1.22 times the nearest one's distance if that is more.", "known_errors": "These segregation energies haven't been checked against measurements. Wider or longer cells, or denser k-meshes, moved the energies of ten substitutional solutes in nonmagnetic elemental metals by 0.005 eV (5%) on average, and at most by 0.02. Larger cells weren't tried in compounds. A search with three times the starts and no symmetry changed one of 13 cases drawn at random, none of them an interstitial, by over 0.01 eV. That was Ni in TiN, by 0.06, which can leave its site in several directions. A metal's expansion is an estimate, corrected by the finer mesh's stress and a guessed stiffness, and can differ by 0.05 Å from its relaxed structure's.", "segregation_energy_on_the_site_nearest_the_fault's_middle_eV": {"r2SCAN": 0.603, "PBEsol": 0.532, "RPBE": 0.5}, "agreement": "The methods agree on the sign. They span 0.103, or 19% of their mean size.", "lowest_site_near_the_fault": {"height_ang": -5.28, "segregation_energy_eV": {"r2SCAN": -0.032, "PBEsol": -0.02, "RPBE": -0.017}}, "sites": [{"height_ang": -0.97, "segregation_energy_eV": {"r2SCAN": 0.603, "PBEsol": 0.532, "RPBE": 0.5}, "r2SCAN": {"without_the_guest": {"neighbours_ang": "2 Al at 2.578, 2 Al at 2.598, 2 Ru at 2.627, 2 Al at 2.670, 1 Al at 2.761, 2 Ru at 2.983, 1 Ru at 3.026, 1 Ru at 3.058"}, "neighbours_ang": "2 Al at 2.577, 2 Al at 2.659, 2 Al at 2.663, 1 Ru at 2.722, 1 Ru at 2.732, 1 Al at 2.755, 1 Ru at 2.962, 2 Ru at 2.971, 1 Ru at 3.028", "move_off_the_site_ang": 0.11, "segregation_on_the_coarser_mesh_eV": 0.645}}, {"height_ang": -3.16, "segregation_energy_eV": {"r2SCAN": 0.164, "PBEsol": 0.143, "RPBE": 0.139}, "r2SCAN": {"without_the_guest": {"neighbours_ang": "2 Al at 2.525, 4 Al at 2.583, 2 Al at 2.588, 3 Ru at 2.983, 1 Ru at 2.998, 1 Ru at 3.026, 1 Ru at 3.058"}, "neighbours_ang": "2 Al at 2.589, 4 Al at 2.634, 2 Al at 2.647, 1 Ru at 2.955, 2 Ru at 2.962, 1 Ru at 2.968, 2 Ru at 3.019", "move_off_the_site_ang": 0.01, "segregation_on_the_coarser_mesh_eV": 0.197}}, {"height_ang": -5.28, "segregation_energy_eV": {"r2SCAN": -0.032, "PBEsol": -0.02, "RPBE": -0.017}, "r2SCAN": {"without_the_guest": {"neighbours_ang": "2 Al at 2.574, 4 Al at 2.580, 2 Al at 2.585, 3 Ru at 2.982, 2 Ru at 2.986, 1 Ru at 2.998"}, "neighbours_ang": "2 Al at 2.620, 6 Al at 2.631, 1 Ru at 2.956, 2 Ru at 2.963, 3 Ru at 2.969", "move_off_the_site_ang": 0.01, "segregation_on_the_coarser_mesh_eV": -0.024}}, {"height_ang": -9.5, "segregation_energy_eV": {"r2SCAN": -0.008}, "r2SCAN": {"without_the_guest": {"neighbours_ang": "8 Al at 2.584, 5 Ru at 2.982, 1 Ru at 2.985"}, "neighbours_ang": "6 Al at 2.627, 2 Al at 2.631, 6 Ru at 2.966", "move_off_the_site_ang": 0.01, "segregation_on_the_coarser_mesh_eV": -0.008}}, {"height_ang": -11.61, "role": "the reference", "stands_at_eV": 0.0, "r2SCAN": {"without_the_guest": {"neighbours_ang": "8 Al at 2.583, 6 Ru at 2.983"}, "neighbours_ang": "8 Al at 2.627, 4 Ru at 2.965, 2 Ru at 2.968", "move_off_the_site_ang": 0.0}}], "relaxation_volume_at_the_reference_from_the_cell's_pressure_r2SCAN_ang3": 1.0, "clean_fault_r2SCAN": {"energy_mJ_per_m2": 610, "expansion_along_the_normal_ang": 0.17, "volume_for_each_site_ang3": 13.37}, "perfect_crystal_r2SCAN": {"space_group": "Pm-3m (221)", "unstrained_cell_to_which_the_indices_refer": {"a_ang": 2.983, "b_ang": 2.983, "c_ang": 2.983, "alpha": 90.0, "beta": 90.0, "gamma": 90.0}, "bulk_modulus_at_fixed_shape_and_sites_GPa": 220}, "structures_r2SCAN": {"about": "The atoms are those nearest the guest, in Å from it, with z along the fault's normal.", "cell_ang": [[0.0, 8.438, 0.0], [-8.95, 0.0, 0.0], [-1.492, 0.559, 23.374]], "at_a_height_of_-0.97_ang": ["Pt 0.000 0.000 0.000", "Al 1.524 -2.076 -0.091", "Al -1.527 -2.076 -0.092", "Al 1.507 0.044 -2.189", "Al -1.513 0.044 -2.188", "Al 1.483 2.211 -0.072", "Al -1.487 2.209 -0.071", "Ru 1.503 0.642 2.177", "Ru -1.522 0.642 2.177", "Al -0.010 -1.476 2.327", "Ru -0.004 -2.066 -2.122", "Ru 2.968 0.074 0.085", "Ru -2.971 0.073 0.084", "Ru -0.004 2.158 -2.124", "Al -0.011 2.725 2.341", "Al 2.970 -1.507 2.336", "Al -2.988 -1.506 2.335", "Ru -0.002 -4.152 0.077", "Ru 2.985 -2.058 -2.122", "Ru -2.993 -2.058 -2.123", "Ru 2.975 2.149 -2.113", "Ru -2.983 2.150 -2.113", "Ru -0.002 0.062 -4.249", "Al -0.009 0.643 4.396", "Ru 1.476 -3.587 2.172", "Ru -1.498 -3.587 2.173", "Al 2.977 2.728 2.333", "Al -2.996 2.727 2.334"], "at_the_reference": ["Pt 0.000 0.000 0.000", "Al -1.515 -0.002 2.145", "Al 1.515 0.002 -2.145", "Al -1.519 0.002 -2.145", "Al -1.516 2.146 0.000", "Al -1.516 -2.146 0.000", "Al 1.519 -0.002 2.145", "Al 1.516 2.146 0.000", "Al 1.516 -2.146 0.000", "Ru -0.003 -2.094 -2.097", "Ru 0.003 2.094 2.097", "Ru 2.966 0.000 0.000", "Ru -2.966 0.000 0.000", "Ru -0.003 2.100 -2.097", "Ru 0.003 -2.100 2.097", "Ru -2.981 2.108 2.111", "Ru 2.981 -2.108 -2.111", "Ru -0.003 0.001 -4.218", "Ru 0.003 -0.001 4.218", "Ru 0.000 -4.219 0.000", "Ru -2.981 -2.114 2.111", "Ru 2.981 2.114 -2.111", "Ru 2.986 2.107 2.111", "Ru -2.986 -2.107 -2.111", "Ru -2.986 2.113 -2.111", "Ru 2.986 -2.113 2.111"]}, "run_times": ["r²SCAN relaxation of the perfect crystal, in the DFT code (2 atoms): 15 s on 8 vCPUs (AMD EPYC).", "a search of a boundary's structures on the learned potential PET-MAD (22 atoms): 35 s on 16 vCPUs (Intel Xeon).", "r²SCAN relaxation of a fault, with single points of it and of the perfect crystal, in the DFT code (22 atoms): 581 s on 16 vCPUs (AMD EPYC).", "a search of a guest's sites and forms on the learned potential PET-MAD (132 atoms): 46 s on 16 vCPUs (AMD EPYC).", "r²SCAN runs of the wide cell without a guest, in the DFT code, 2 runs (132 atoms): 403 to 456 s each on 16 vCPUs (AMD EPYC, Intel Xeon).", "r²SCAN relaxation and single point of a guest at one site, in the DFT code, 4 runs (132 atoms): 830 to 2,019 s each on 32 vCPUs (AMD EPYC, Intel Xeon).", "r²SCAN relaxation and single point of a guest at one site, in the DFT code (132 atoms): 1,666 s on 16 vCPUs (AMD EPYC).", "PBEsol search for the perfect crystal's volume, in the DFT code (2 atoms): 6 s on 8 vCPUs (AMD EPYC).", "PBEsol single points on r²SCAN's structures, in the DFT code, 4 runs (132 atoms): 404 to 952 s each on 16 vCPUs (AMD EPYC, Intel Xeon).", "RPBE search for the perfect crystal's volume, in the DFT code (2 atoms): 9 s on 8 vCPUs (AMD EPYC).", "RPBE single points on r²SCAN's structures, in the DFT code, 4 runs (132 atoms): 335 to 1,008 s each on 16 vCPUs (AMD EPYC, Intel Xeon)."]}